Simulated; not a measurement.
{"reaction": "GeH4 + CH3 → GeH3 + CH4", "what": "Abstraction in the gas: CH3 takes H from Ge.", "about": "One reaction of two uncharged molecules in the gas. The first is a precursor for atomic layer or chemical vapour deposition, a fragment of one or the product of its earlier exchanges, and the other a co-reactant, etchant, by-product or radical that it may meet. Such reactions run where doses overlap, and are only analogues of those on a surface. The reaction was listed by rule, so the same pair may react faster in another way, and its molecules may never have been made. Each is taken as a monomer, though some, such as BH3 and many of Al's, dimerise. Formulas show which atoms are joined, and no multiple bonds.", "method": {"program": "PySCF 2.15.1, in Gaussian basis sets with density fitting. Elements beyond Kr have scalar-relativistic core potentials, and lighter ones no relativity.", "search": "The learned potential OrbMol-v2 searched each molecule's shapes, conformers and spins. It sought the path from random guesses with the bonds half made, and by drawing the free molecules together, and followed each saddle down on both sides. Isomers of one complex are taken to interconvert freely.", "structures": "The lowest few forms of each molecule and the lowest path's saddles were relaxed in ωB97X-D3(BJ), in def2-TZVP with def2-SVP on C and H. So were that path's intermediates, and the reactants' complex and the deepest one where the potential binds them by over 34 kJ/mol, in one whole spin. That functional also gave the harmonic vibrations (by finite differences), the dipoles, the Mayer bond orders and the Hirshfeld charges, whose free atoms are spherical, spin-restricted Hartree–Fock ones.", "energies": "Single points on those structures in def2-TZVPD, with no counterpoise correction. ωB97M-V is the main method, and each molecule has the spin that is lowest in it. Open shells are unrestricted, and so is a singlet saddle, pair's complex or molecule with a partly filled d shell, where ωB97X-D3(BJ) finds that lower. Those states were tested for stability only in that functional, from which the others start. The d⁰ molecules of Cr, Ru and Os were tested too, unless a doubt says otherwise, but are taken as open shells only where all four functionals prefer that by 8 kJ/mol or more, since exact exchange favours it. Other singlet molecules are restricted and untested. r²SCAN has no exact exchange, and usually puts barriers too low. Spin–orbit coupling is left out, but for the levels of free O, OH and halogen atoms, which are from separate first-order PBE0 runs in our DFT code.", "CCSD(T)": "On restricted Hartree–Fock orbitals with a frozen core, in def2-TZVPP, plus MP2's change on going to def2-QZVPP. It isn't extrapolated to a complete basis. Transition metals' outer s and p shells, and the d shells of Ga to Br and In to I, are correlated in these valence bases with no counterpoise correction, which overbinds their saddles and complexes (by up to 26 kJ/mol, or 39%, in a few tests in MP2).", "thermal_terms": "Ideal gases at 1 bar, of rigid rotors with unscaled harmonic vibrations, each in one conformer. The entropy of modes under about 100 cm⁻¹ is damped by Grimme's formula. All the methods share these terms.", "rates": "Transition-state theory from the free reactants over each saddle, with Eckart's tunnelling. That is in series with their meeting, as hard spheres 5 Å across, and with the products' parting, by detailed balance with such a meeting (or for a single product, with its falling apart at kT/h). They're forward rates, in the limit of high pressure, with any complex in a steady state. An error of 10 kJ/mol changes one eightfold at 300 °C. The shared entropies' error can be tenfold too, and isn't in the spread."}, "known_errors": ["Against measurements on small molecules, ωB97M-V missed three of our five marks. Its reaction enthalpies are off by 7 kJ/mol on average (8%) in 27 cases with no transition metal, which passed, and by 20 (24%) in 14 with one, which missed. Its 16 rates of abstraction are off threefold on average, which passed. Its 12 other rates are off twentyfold, and their changes between like cases by 106%, which missed. The worst are its only two of transition metals: Ti(NMe2)4 with NH3 is ten million times too slow, for no known reason, and Fe(CO)4 with H2, which changes spin, 20,000 times too fast. Its 20 activation energies are off by 7 kJ/mol (42%), which missed. In that order CCSD(T), which lacks that Ti case, is off by 6%, 16%, elevenfold, eightfold and 21%. Four more cases have no calculated rate. Nearly all the rates are of silanes and germanes, and none is of Mo, W, Ru, Rh or Ir, nor of an exchange between centres, a silylation, an addition to an oxo or a transfer of O.", "In 47 random cases with a rate, most of them small, a separate search from other random starts gave one over ten times higher in 1 (2%), by 300,000 times, and over ten times lower in 2.", "DFT refines only the potential's lowest saddle for a stage, unless that fails. "], "molecules": {"GeH4": {"spin": "singlet", "reacting_bonds": ["Ge–H 1.53 Å, order 0.96"], "charges_e": ["Ge +0.24"], "dipole_D": 0.0, "symmetry_number": 12}, "CH3": {"spin": "doublet", "dipole_D": 0.0, "symmetry_number": 6}, "GeH3": {"spin": "doublet", "dipole_D": 0.02, "symmetry_number": 3}, "CH4": {"spin": "singlet", "reacting_bonds": ["C–H 1.10 Å, order 1.00"], "dipole_D": 0.0, "symmetry_number": 12}}, "reaction_enthalpy_at_298_K_kJ_mol": {"ωB97M-V": -84.0, "PW6B95-D3(BJ)": -84.4, "PBE0-D3(BJ)": -81.7, "r²SCAN-D4": -73.3, "CCSD(T)": -75.9, "range": "11.1 kJ/mol, 14% of their mean size", "signs": "agree"}, "of_which_zero_point_kJ_mol": 14.4, "reaction_entropy_at_298_K_J_mol_K": 3.3, "ωB97M-V_reaction_free_energy_at_1_bar_kJ_mol": {"100 °C": -85.2, "200 °C": -85.3, "300 °C": -85.1, "400 °C": -84.8}, "paths": [{"whole_spin": "doublet", "tries": 192, "path": "The lowest found. A lower one may exist.", "stages": [{"saddle_between": "the reactants' complex and the products' complex, by descents in DFT", "imaginary_mode_cm-1": "631i", "enthalpy_over_the_free_reactants_at_298_K_kJ_mol": {"ωB97M-V": 20.2, "PW6B95-D3(BJ)": 11.0, "PBE0-D3(BJ)": 7.6, "r²SCAN-D4": 10.2, "CCSD(T)": 24.0, "range": "16.4 kJ/mol, 112% of their mean size", "signs": "agree"}, "of_which_zero_point_kJ_mol": 2.3, "entropy_at_298_K_J_mol_K": -97.4, "parting": ["Ge–H 1.62 Å, order 0.77"], "forming": ["C–H 1.68 Å, order 0.23"], "charge_on_the_first_reactants_atoms_e": -0.01, "spin_on_them": 0.29, "structure_Å": "Ge 0.00 0.00 0.00; H 0.85 -1.23 0.37; H -1.15 -0.45 -0.92; H -0.59 0.60 1.29; H 0.91 1.10 -0.76; C 1.86 2.25 -1.55; H 1.53 3.16 -1.04; H 1.53 2.10 -2.58; H 2.86 1.88 -1.29"}]}], "rates": {"°C": [100, 200, 300, 400], "log10_rate_constant_cm3_per_molecule_and_s": {"ωB97M-V": [-14.2, -13.5, -13.0, -12.6], "PW6B95-D3(BJ)": [-13.0, -12.5, -12.2, -11.9], "PBE0-D3(BJ)": [-12.5, -12.1, -11.9, -11.7], "r²SCAN-D4": [-12.9, -12.4, -12.1, -11.9], "CCSD(T)": [-14.8, -14.0, -13.4, -12.9], "range": [2.3, 1.9, 1.5, 1.2]}, "ωB97M-V_log10_chance_per_collision": [-5.0, -4.4, -3.9, -3.6], "ωB97M-V_limited_at_300_°C_by": "a saddle", "ωB97M-V_tunnelling_factor_at_the_highest_saddle": [1.3, 1.2, 1.1, 1.1]}, "run_times": ["search over shapes, conformers and spins, with the learned potential OrbMol-v2, 4 runs (4 to 5 atoms): 9 to 13 s each on 4 vCPUs (AMD EPYC, Intel Xeon).", "ωB97X-D3(BJ) relaxations and vibrations, and single points in four functionals, in PySCF, 4 runs (4 to 5 atoms): 15 to 32 s each on 4 vCPUs (AMD EPYC).", "search for a reaction's path, with the learned potential OrbMol-v2, 2 runs (9 atoms): 98 to 145 s each on 16 vCPUs (AMD EPYC, Intel Xeon).", "ωB97X-D3(BJ) saddle search and vibrations, and single points in four functionals, in PySCF (9 atoms): 284 s on 4 vCPUs (AMD EPYC).", "CCSD(T) in a triple-zeta basis, and MP2 in that and a quadruple-zeta one, in PySCF (9 atoms): 717 s on 8 vCPUs (AMD EPYC).", "CCSD(T) in a triple-zeta basis, and MP2 in that and a quadruple-zeta one, in PySCF, 4 runs (4 to 5 atoms): 7 to 65 s each on 4 vCPUs (AMD EPYC)."]}